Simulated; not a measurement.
{"material": "Im-3m Nb(110) on Fm-3m ZrO₂(111)", "family": "metals on semiconductors and insulators", "design": {"substrate": "ZrO2 Fm-3m", "film": "Nb", "fit": 1}, "method": "One abrupt interface between two stoichiometric slabs in vacuum, at 0 K, with the film strained to the substrate. Indices are on the axes of each space group's standard setting. Each crystal was relaxed beforehand in r²SCAN+rVV10 in VASP. The learned potential PET-MAD ranked its faces and endings, and with D3 chose the arrangement, and but for magnetic metals and some other magnets set the film's thinning and inner displacements and each slab's far face, which DFT holds as they are. r²SCAN+rVV10 in our DFT code (PAW, 480 eV, dipole correction) relaxed up to 6 Å on each side of the interface, and the same atoms of each slab alone, for up to three pairs of endings. The values are those of the pair with the highest work of separation less the cost of its two cuts, which is the potential's less what the bare slabs gain in DFT. Band edges are those of the unstrained bulk crystals in HSE06, plus any spin–orbit shift from r²SCAN in VASP, lined up by the atoms' potentials in each slab's middle, and followed to the interface along any field there.", "check_against_measurements": {"summary": "The barriers were compared with published measurements on 249 pairs, whatever face was measured and with a pair's two barriers related by its measured gap, and were 0.45 eV off for electrons and 0.53 for holes (root mean square), with the largest misses on wide gaps. Their differences between two substrates under one metal beat predicting none, though for electrons only narrowly without the gaps of over 5 eV, but those between two metals on one substrate didn't: they were 0.44 eV off against 0.38, though 70% of those measured at 0.2 eV or more had the right sign. The works were compared with those of 62 pairs, mostly from liquid drops on ceramics or glass and then raised by 28% (the median by which the solid metals' calculated surface energies exceed their liquids' measured surface tensions), and were 0.76 J/m² too high on average, most of all on nitrides, SiC and diamond, and their differences were worse than predicting none (1.04 against 0.54 J/m²). The dipole is unchecked. Where two metals' barriers were calculated to differ by 0.65 eV or more, the measured difference was typically a third of that, so a ranking of metals is the calculation's, and may not hold in real contacts. The 25 electron barriers that were calculated at 0.6 eV or less, with 1.5 eV or more for holes, were 0.5 eV too low on average. About a fifth of the library was added after this comparison: most of its magnets, ordered alloys and semimetals, every crystal of over 24 atoms, and those with Pr, Nd or a noble gas. Eleven electron barriers with those metals, seven of them Cr's, were then 0.77 eV off, or 0.43 without Cr on BN, which was 2.2 eV too low. Three more were stopped unfinished.", "properties": {"electron barrier": {"bar": "missed, with an error in a change of substrate of 0.63 eV, against a bar of 0.40 and 1.31 for predicting no change", "least_change_taken_as_resolved": "0.65 eV"}, "hole barrier": {"bar": "missed, with an error in a change of substrate of 0.80 eV, against a bar of 0.40 and 1.71 for predicting no change", "least_change_taken_as_resolved": "0.8 eV"}}, "failed": {"a barrier's change between two metals on one substrate": "an error of 0.44 eV, against a bar of 0.40 and 0.38 for predicting no change", "work of separation": "an error in a change of 1.04 J/m², against a bar of 0.45 and 0.54 for predicting no change"}}, "known_limit": "Against measurements of liquid metals on crystals with a gap, this method's works of separation did worse than predicting no change. They are those of ideal, clean faces, and can be many times the measured ones, above all on diamond, SiC and nitrides. Our DFT code often warns that a k-mesh, which is shifted off Γ, lacks the crystal's symmetry. For 107 bulk crystals with that warning, the HSE06 gaps were within 0.1 eV of VASP's. Its effect on the slabs is untested.", "warnings": ["Nothing tests how far the two crystals would react in time, or whether this interface could be grown. Other faces, endings or oxygen contents can give very different values."], "substrate": {"formula": "ZrO2", "space_group": "Fm-3m", "lattice_lengths_A": [5.081, 5.081, 5.081], "face": "(111)", "cells_in_the_ending": 1, "outer_planes_before_relaxing": "O, Zr at 0.7 Å, O at 1.5 Å, O at 2.9 Å", "on_the_relaxed_bare_face": "each element's outermost atom lies at a depth of 0.0 Å for O and 0.8 Å for Zr", "hse06_gap_eV": 5.0, "r2scan_rvv10_gap_without_spin_orbit_coupling_eV": 3.89, "spin_orbit_coupling_included": true, "bare_ionisation_energy_eV": 7.88, "bare_electron_affinity_eV": 2.89}, "film": {"formula": "Nb", "space_group": "Im-3m", "lattice_lengths_A": [3.294, 3.294, 3.294], "face": "(110)", "cells_in_the_ending": 1, "outer_planes_before_relaxing": "Nb, Nb at 2.3 Å", "note": "The lattice lengths are the unstrained crystal's, and the bare levels the strained film's.", "bare_work_function_eV": 4.75}, "fit": "9 cells of Nb(110) on 6 of ZrO₂(111), with [3-3-1] along [10-1], in 67.1 Å² and 171 atoms; the film is strained by +1.5% and −4.3% in the plane and +2.0% along its normal", "values": {"electron_barrier_eV": 1.2, "hole_barrier_eV": 3.79, "work_of_separation_J_per_m2": 2.07, "shortest_distance_across_A": 2.19, "interface_dipole_eV": 0.66}, "standard_errors": {}, "definitions": {"electron_barrier_eV": "The substrate's conduction edge less the Fermi level.", "hole_barrier_eV": "The Fermi level less the substrate's valence edge.", "work_of_separation_J_per_m2": "The energy to part the interface into two relaxed slabs, with the film still strained.", "shortest_distance_across_A": "The shortest distance between an atom of the substrate and one of the film.", "interface_dipole_eV": "How far joining raises the film's levels against the substrate's, from where a common vacuum level puts them."}, "search": ["the learned potential PET-MAD, with D3's dispersion, relaxed 32 placings, and has a work of separation of 2.42 J/m² for this one", "ZrO₂ ends, before relaxing and in one cell of its face, in O, Zr at 0.7 Å, O at 1.5 Å, O at 2.9 Å"], "other_endings": [], "bonding": "shortest distance across 2.19 Å (Nb–O, the film's atom first); contacts within 1.17 times their covalent radii and 0.7 Å of both atoms' shortest: Nb–O 19.4 per nm² at 2.19–2.46 Å, Nb–Zr 3.0 per nm² at 2.90–2.95 Å", "structure": {"cell_A": [[-7.185, 0.0, 0.0], [1.796, -9.334, 0.0], [0.0, 0.0, 44.8]], "symbols": "O Zr O O Zr O O Zr O O Zr O O Zr O O Zr O O Zr O O Zr O O Zr O O Zr O O Zr O O Zr O O Zr O O Zr O O Zr O O Zr O O Zr O O Zr O O Zr O O Zr O O Zr O O Zr O O Zr O O Zr O O Zr O O Zr O O Zr O O Zr O O Zr O O Zr O O Zr O O Zr O O Zr O O Zr O O Zr O O Zr O O Zr O O Zr O O Zr O O Zr O O Zr O O Zr O Nb Nb Nb Nb Nb Nb Nb Nb Nb Nb Nb Nb Nb Nb Nb Nb Nb Nb Nb Nb Nb Nb Nb Nb Nb Nb Nb Nb Nb Nb Nb Nb Nb Nb Nb Nb Nb Nb Nb Nb Nb Nb Nb Nb Nb", "substrate_atoms": 126, "positions_from_the_learned_potential_A": [[-3.59, -4.15, 7.16], [-3.59, -6.23, 7.95], [-1.79, -5.19, 8.69], [-3.59, -6.22, 10.1], [-1.8, -5.19, 10.85], [-3.59, -4.15, 11.58], [-1.8, -5.19, 13.05], [-3.59, -4.15, 13.78], [-3.59, -6.22, 14.51], [-3.59, -4.15, 15.98], [-3.59, -6.22, 16.71], [-1.8, -5.19, 17.45], [-3.59, -6.22, 18.91], [-1.8, -5.19, 19.65], [-3.59, -4.15, 20.38], [-1.81, -5.18, 21.92], [-3.6, -4.14, 22.54], [-3.66, -6.2, 23.33], [-3.41, -4.15, 24.89], [-3.73, -6.17, 25.45], [-1.9, -5.94, 26.88], [-5.39, -1.04, 7.16], [-5.39, -3.12, 7.95], [-3.59, -2.08, 8.69], [-5.39, -3.11, 10.1], [-3.6, -2.08, 10.85], [-5.39, -1.04, 11.58], [-3.59, -2.07, 13.05], [-5.39, -1.04, 13.78], [-5.39, -3.11, 14.51], [-5.39, -1.04, 15.98], [-5.39, -3.11, 16.71], [-3.59, -2.07, 17.45], [-5.39, -3.11, 18.91], [-3.59, -2.07, 19.65], [-5.39, -1.04, 20.38], [-3.68, -2.11, 21.86], [-5.39, -1.03, 22.51], [-5.46, -3.16, 23.51], [-5.24, -0.82, 24.83], [-5.11, -2.97, 25.59], [-3.47, -1.92, 26.5], [0.0, -4.15, 7.16], [-0.0, -6.23, 7.95], [-5.39, -5.19, 8.69], [0.0, -6.22, 10.1], [-5.39, -5.19, 10.85], [0.0, -4.15, 11.58], [-5.39, -5.19, 13.05], [0.0, -4.15, 13.78], [-0.0, -6.22, 14.51], [0.0, -4.15, 15.98], [0.0, -6.22, 16.71], [-5.39, -5.19, 17.45], [0.0, -6.22, 18.91], [-5.39, -5.19, 19.65], [0.0, -4.15, 20.38], [-5.4, -5.14, 21.87], [-0.03, -4.15, 22.6], [0.05, -6.31, 23.3], [-0.61, -4.47, 24.74], [-0.07, -6.25, 25.48], [-5.57, -5.04, 25.96], [-1.79, -1.04, 7.16], [-1.8, -3.12, 7.95], [0.0, -2.08, 8.69], [-1.8, -3.11, 10.1], [-0.0, -2.08, 10.85], [-1.8, -1.04, 11.58], [-0.0, -2.07, 13.05], [-1.8, -1.04, 13.78], [-1.8, -3.11, 14.51], [-1.8, -1.04, 15.98], [-1.8, -3.11, 16.71], [-0.0, -2.07, 17.45], [-1.8, -3.11, 18.91], [-0.0, -2.07, 19.65], [-1.8, -1.04, 20.38], [0.07, -2.1, 21.85], [-1.76, -1.03, 22.5], [-1.81, -2.97, 23.25], [-1.75, -0.93, 24.82], [-1.73, -2.95, 25.5], [0.19, -2.21, 25.96], [-1.79, -7.26, 7.16], [-3.59, -0.01, 7.95], [0.0, -8.3, 8.69], [-3.59, -0.0, 10.1], [-0.0, -8.3, 10.85], [-1.8, -7.26, 11.58], [-0.0, -8.3, 13.05], [-1.8, -7.26, 13.78], [-1.8, -9.33, 14.51], [-1.8, -7.26, 15.98], [-3.59, -0.0, 16.71], [-0.0, -8.3, 17.45], [-3.59, -0.0, 18.91], [-0.0, -8.3, 19.65], [-1.8, -7.26, 20.38], [0.01, -8.28, 21.81], [-1.78, -7.27, 22.52], [-3.5, -0.01, 23.26], [-1.89, -7.3, 24.77], [-1.65, -9.26, 25.38], [0.02, -8.39, 26.58], [-5.39, -7.26, 7.16], [-0.0, -0.01, 7.95], [-3.59, -8.3, 8.69], [-7.18, -0.0, 10.1], [-3.6, -8.3, 10.85], [-5.39, -7.26, 11.58], [-3.59, -8.3, 13.05], [-5.39, -7.26, 13.78], [1.8, -9.33, 14.51], [-5.39, -7.26, 15.98], [-0.0, -0.0, 16.71], [-3.59, -8.3, 17.45], [-0.0, -0.0, 18.91], [-3.59, -8.3, 19.65], [-5.39, -7.26, 20.38], [-3.57, -8.31, 21.88], [-5.4, -7.26, 22.53], [0.01, -0.04, 23.3], [-5.41, -7.34, 24.83], [-7.08, -0.04, 25.52], [-3.82, -8.06, 26.76], [-6.08, -5.24, 37.64], [-5.78, -6.8, 35.38], [-6.08, -5.24, 33.0], [-5.8, -6.79, 30.61], [-5.81, -5.08, 28.07], [-1.49, -4.21, 37.64], [-1.19, -5.76, 35.38], [-1.49, -4.2, 33.0], [-1.15, -5.72, 30.63], [-1.43, -4.36, 28.28], [-3.49, -6.28, 37.64], [-3.19, -7.83, 35.38], [-3.49, -6.28, 33.0], [-3.2, -7.85, 30.63], [-3.46, -6.4, 28.4], [-5.48, -8.35, 37.64], [-6.98, -0.57, 35.38], [-5.49, -8.35, 33.0], [-7.03, -0.58, 30.61], [-5.56, -8.29, 28.31], [-0.89, -7.32, 37.64], [-0.6, -8.87, 35.38], [-0.89, -7.31, 33.0], [-0.62, -8.89, 30.63], [-0.85, -7.34, 28.29], [-4.69, -0.06, 37.64], [-4.39, -1.61, 35.38], [-4.69, -0.05, 33.0], [-4.42, -1.64, 30.64], [-4.9, -0.09, 28.29], [-6.68, -2.13, 37.64], [-6.38, -3.68, 35.38], [-6.68, -2.13, 33.0], [-6.36, -3.67, 30.61], [0.35, -2.15, 28.09], [-2.09, -1.09, 37.64], [-1.79, -2.65, 35.38], [-2.09, -1.09, 33.0], [-1.78, -2.63, 30.61], [-2.21, -1.02, 28.2], [-4.09, -3.17, 37.64], [-3.79, -4.72, 35.38], [-4.09, -3.17, 33.0], [-3.77, -4.72, 30.68], [-3.96, -3.1, 28.37]], "relaxed_positions_A": [[-3.59, -4.15, 7.16], [-3.59, -6.23, 7.95], [-1.79, -5.19, 8.69], [-3.59, -6.22, 10.1], [-1.8, -5.19, 10.85], [-3.59, -4.15, 11.58], [-1.8, -5.19, 13.05], [-3.59, -4.15, 13.78], [-3.59, -6.22, 14.51], [-3.59, -4.15, 15.98], [-3.59, -6.22, 16.71], [-1.8, -5.19, 17.45], [-3.59, -6.22, 18.91], [-1.8, -5.19, 19.65], [-3.59, -4.15, 20.38], [-1.82, -5.2, 21.89], [-3.6, -4.14, 22.58], [-3.68, -6.19, 23.34], [-3.4, -4.11, 24.86], [-3.78, -6.16, 25.5], [-1.91, -5.93, 26.87], [-5.39, -1.04, 7.16], [-5.39, -3.12, 7.95], [-3.59, -2.08, 8.69], [-5.39, -3.11, 10.1], [-3.6, -2.08, 10.85], [-5.39, -1.04, 11.58], [-3.59, -2.07, 13.05], [-5.39, -1.04, 13.78], [-5.39, -3.11, 14.51], [-5.39, -1.04, 15.98], [-5.39, -3.11, 16.71], [-3.59, -2.07, 17.45], [-5.39, -3.11, 18.91], [-3.59, -2.07, 19.65], [-5.39, -1.04, 20.38], [-3.69, -2.1, 21.84], [-5.39, -1.04, 22.55], [-5.46, -3.16, 23.49], [-5.21, -0.82, 24.81], [-5.09, -2.97, 25.63], [-3.51, -1.8, 26.6], [0.0, -4.15, 7.16], [-0.0, -6.23, 7.95], [-5.39, -5.19, 8.69], [0.0, -6.22, 10.1], [-5.39, -5.19, 10.85], [0.0, -4.15, 11.58], [-5.39, -5.19, 13.05], [0.0, -4.15, 13.78], [0.0, -6.22, 14.51], [0.0, -4.15, 15.98], [0.0, -6.22, 16.71], [-5.39, -5.19, 17.45], [0.0, -6.22, 18.91], [-5.39, -5.19, 19.65], [0.0, -4.15, 20.38], [-5.4, -5.14, 21.84], [-0.04, -4.16, 22.64], [0.05, -6.3, 23.29], [-0.65, -4.47, 24.72], [-0.1, -6.22, 25.53], [-5.59, -5.02, 25.89], [-1.79, -1.04, 7.16], [-1.8, -3.12, 7.95], [0.0, -2.08, 8.69], [-1.8, -3.11, 10.1], [-0.0, -2.08, 10.85], [-1.8, -1.04, 11.58], [0.0, -2.07, 13.05], [-1.8, -1.04, 13.78], [-1.8, -3.11, 14.51], [-1.8, -1.04, 15.98], [-1.8, -3.11, 16.71], [0.0, -2.07, 17.45], [-1.8, -3.11, 18.91], [0.0, -2.07, 19.65], [-1.8, -1.04, 20.38], [0.09, -2.1, 21.82], [-1.74, -1.03, 22.53], [-1.81, -2.99, 23.18], [-1.76, -0.98, 24.8], [-1.74, -2.96, 25.59], [0.21, -2.24, 25.87], [-1.79, -7.26, 7.16], [-3.59, -0.01, 7.95], [0.0, -8.3, 8.69], [-3.59, -0.0, 10.1], [-0.0, -8.3, 10.85], [-1.8, -7.26, 11.58], [0.0, -8.3, 13.05], [-1.8, -7.26, 13.78], [-1.8, -9.33, 14.51], [-1.8, -7.26, 15.98], [-3.59, 0.0, 16.71], [0.0, -8.3, 17.45], [-3.59, 0.0, 18.91], [0.0, -8.3, 19.65], [-1.8, -7.26, 20.38], [0.01, -8.27, 21.79], [-1.77, -7.26, 22.55], [-3.48, -0.0, 23.25], [-1.88, -7.3, 24.77], [-1.64, -9.26, 25.38], [0.03, -8.48, 26.63], [-5.39, -7.26, 7.16], [-0.0, -0.01, 7.95], [-3.59, -8.3, 8.69], [-7.18, -0.0, 10.1], [-3.6, -8.3, 10.85], [-5.39, -7.26, 11.58], [-3.59, -8.3, 13.05], [-5.39, -7.26, 13.78], [1.8, -9.33, 14.51], [-5.39, -7.26, 15.98], [0.0, 0.0, 16.71], [-3.59, -8.3, 17.45], [0.0, 0.0, 18.91], [-3.59, -8.3, 19.65], [-5.39, -7.26, 20.38], [-3.56, -8.31, 21.87], [-5.4, -7.26, 22.58], [0.0, -0.04, 23.28], [-5.43, -7.37, 24.85], [-7.08, -0.09, 25.59], [-3.81, -8.1, 26.73], [-6.07, -5.24, 37.65], [-5.77, -6.79, 35.38], [-6.07, -5.24, 33.01], [-5.79, -6.78, 30.6], [-5.81, -5.11, 28.06], [-1.48, -4.2, 37.65], [-1.18, -5.76, 35.38], [-1.48, -4.2, 33.01], [-1.17, -5.73, 30.64], [-1.49, -4.32, 28.31], [-3.48, -6.28, 37.65], [-3.18, -7.83, 35.38], [-3.48, -6.28, 33.01], [-3.18, -7.85, 30.62], [-3.45, -6.4, 28.37], [-5.47, -8.35, 37.65], [-6.97, -0.57, 35.38], [-5.47, -8.35, 33.01], [-6.98, -0.57, 30.61], [-5.52, -8.31, 28.32], [-0.88, -7.32, 37.65], [-0.58, -8.87, 35.38], [-0.88, -7.31, 33.01], [-0.61, -8.9, 30.63], [-0.82, -7.31, 28.32], [-4.68, -0.06, 37.65], [-4.38, -1.61, 35.38], [-4.68, -0.05, 33.01], [-4.4, -1.62, 30.64], [-4.85, -0.11, 28.29], [-6.67, -2.13, 37.65], [-6.37, -3.68, 35.38], [-6.67, -2.13, 33.01], [-6.35, -3.67, 30.61], [0.33, -2.18, 28.09], [-2.08, -1.09, 37.65], [-1.78, -2.65, 35.38], [-2.08, -1.09, 33.01], [-1.77, -2.64, 30.64], [-2.12, -1.0, 28.21], [-4.08, -3.17, 37.65], [-3.78, -4.72, 35.38], [-4.08, -3.16, 33.01], [-3.78, -4.72, 30.69], [-3.95, -3.08, 28.37]], "largest_force_eV_per_A": 0.052}, "run_times": ["structure search with the learned potential PET-MAD and D3 (171 atoms): 322 s on 16 vCPUs (Intel Xeon).", "r²SCAN+rVV10 potentials and edges of a bulk crystal in our DFT code (3 atoms): 3 s on 16 vCPUs (AMD EPYC).", "HSE06 band edges of a bulk crystal in our DFT code (3 atoms): 7 s on 16 vCPUs (Intel Xeon).", "r²SCAN+rVV10 relaxation of a slab in our DFT code, 3 runs (45 to 171 atoms): 19 to 472 s each on 16 vCPUs (AMD EPYC).", "r²SCAN+rVV10 single point of a slab in our DFT code (171 atoms): 348 s on 60 vCPUs (Intel Xeon).", "r²SCAN+rVV10 single point of a slab in our DFT code, 2 runs (45 to 126 atoms): 28 to 260 s each on 16 vCPUs (AMD EPYC, Intel Xeon)."]}